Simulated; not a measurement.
{"series": "Adsorption of water and the alcohols, ROH, on β-Si₃N₄(0001) with 6.0 NH₂ and 6.0 NH per nm²", "what_changes": "the group R", "about": "These values are gathered from the members' own records, and the series may have further members that aren't given here. A pair of members is compared in the methods that have both. The methods disagree on it if two put it in opposite orders, each by more than any stated margin, and it's otherwise too close to tell if one is within that margin. Signs are counted likewise. A percentage is null where the mean size is within the margin. Agreement between methods doesn't show that they're right.", "quantities": [{"quantity": "adsorption energy, in eV", "methods_and_checks": ["Plane-wave PAW DFT, with one adsorbate in a periodic slab's cell. A learned potential proposed the poses, r²SCAN+rVV10 relaxed the best, and the other functionals took its lowest structure, which they relaxed again on metals and left as it was elsewhere, so another form may be lower in them. Each value is for the lowest structure found in which the adsorbate stays whole, counted from the clean slab and the free adsorbate, and is negative for binding. A member that reacted in every start, or in effect in its lowest structure, is missing. Reactions weren't searched for and no barrier was calculated, so a member with no remark on a lower product may be only metastable too. Members can also differ in their cell, as each one's coverage shows, and unlike surfaces in their slab's thickness and in how fully they're ended."], "members": [{"member": "H2O", "note": "0.7 per nm²; hydrogen-bonded; its class is unchecked against measurements", "r²SCAN+rVV10": -0.57, "rev-vdW-DF2": -0.47, "RPBE-D3": -0.55, "HSE06-D3": -0.51, "ωB97M-V": -0.5}, {"member": "MeOH", "note": "0.7 per nm²; hydrogen-bonded; its class is unchecked against measurements", "r²SCAN+rVV10": -0.53, "rev-vdW-DF2": -0.49, "RPBE-D3": -0.53, "HSE06-D3": -0.51, "ωB97M-V": -0.5}, {"member": "EtOH", "note": "0.7 per nm²; hydrogen-bonded; its class is unchecked against measurements", "r²SCAN+rVV10": -0.57, "rev-vdW-DF2": -0.52, "RPBE-D3": -0.58, "HSE06-D3": -0.55, "ωB97M-V": -0.54}, {"member": "iPrOH", "note": "0.7 per nm²; hydrogen-bonded; its class is unchecked against measurements", "r²SCAN+rVV10": -0.59, "rev-vdW-DF2": -0.54, "RPBE-D3": -0.6, "HSE06-D3": -0.58, "ωB97M-V": -0.57}, {"member": "BuOH", "note": "0.7 per nm²; hydrogen-bonded; its class is unchecked against measurements", "r²SCAN+rVV10": -0.71, "rev-vdW-DF2": -0.62, "RPBE-D3": -0.71, "HSE06-D3": -0.69, "ωB97M-V": -0.71}, {"member": "tBuOH", "note": "0.7 per nm²; hydrogen-bonded; its class is unchecked against measurements", "r²SCAN+rVV10": -0.63, "rev-vdW-DF2": -0.52, "RPBE-D3": -0.65, "HSE06-D3": -0.58, "ωB97M-V": -0.63}, {"member": "phenol", "note": "0.7 per nm²; hydrogen-bonded; its class is unchecked against measurements", "r²SCAN+rVV10": -0.78, "rev-vdW-DF2": -0.69, "RPBE-D3": -0.77, "HSE06-D3": -0.82, "ωB97M-V": -0.75}], "agreement": {"margin": 0.05, "all methods": {"on_each_member's_sign": {"agree": 7, "disagree": 0}, "on_each_pair's_order": {"agree": 10, "disagree": 0, "too_close_to_tell": 11}}, "rev-vdW-DF2 against r²SCAN+rVV10": {"on_each_member's_sign": {"agree": 7, "disagree": 0}, "on_each_pair's_order": {"agree": 11, "disagree": 0, "too_close_to_tell": 10}, "mean_difference": 0.0757, "mean_absolute_difference_as_percent_of_the_mean_size": 12.1, "mean_absolute_difference_in_changes_between_members_as_percent_of_their_mean_size": 32.1}, "RPBE-D3 against r²SCAN+rVV10": {"on_each_member's_sign": {"agree": 7, "disagree": 0}, "on_each_pair's_order": {"agree": 15, "disagree": 0, "too_close_to_tell": 6}, "mean_difference": -0.00143, "mean_absolute_difference_as_percent_of_the_mean_size": 1.6, "mean_absolute_difference_in_changes_between_members_as_percent_of_their_mean_size": 15.6}, "HSE06-D3 against r²SCAN+rVV10": {"on_each_member's_sign": {"agree": 7, "disagree": 0}, "on_each_pair's_order": {"agree": 14, "disagree": 0, "too_close_to_tell": 7}, "mean_difference": 0.02, "mean_absolute_difference_as_percent_of_the_mean_size": 5.0, "mean_absolute_difference_in_changes_between_members_as_percent_of_their_mean_size": 34.9}, "ωB97M-V against r²SCAN+rVV10": {"on_each_member's_sign": {"agree": 7, "disagree": 0}, "on_each_pair's_order": {"agree": 14, "disagree": 0, "too_close_to_tell": 7}, "mean_difference": 0.0257, "mean_absolute_difference_as_percent_of_the_mean_size": 4.1, "mean_absolute_difference_in_changes_between_members_as_percent_of_their_mean_size": 25.7}}}]}